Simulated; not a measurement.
{"formula": "Rb2SnTe3O12", "space_group": "R-3m", "property": "band gap", "method": {"name": "HSE06, without phonons or spin–orbit coupling, but for the values that name the coupling", "program": "dft", "known_error": "In our tests on 31 oxides and halides of Zn, Cd, Ga, In, Ge, Sn or Sb, HSE06's gap was nearly always narrower than the measured one, by 0.55 eV on average."}, "notes": ["HSE06's band edges were sought on its k-mesh, at points where the ground state's bands lie at or near their edges, and where its own levels pointed to a narrower gap. So a place that symmetry doesn't fix is usually taken from those bands, and is only rough.", "The change that spin–orbit coupling makes to the gap is from HSE06 made self-consistent with it.", "Coordinates of k are in the reciprocal axes of the conventional cell."], "structure": {"cell": {"a": 7.232, "c": 17.615}, "sites": [["Rb", "6c", 0, 0, 0.3741], ["Sn", "3a", 0, 0, 0], ["Te", "9d", 0.5, 0, 0.5], ["O", "18h", 0.1312, 0.8688, 0.1877], ["O", "18h", 0.1378, 0.8622, 0.9378]], "relaxed_in": "r²SCAN", "starting_structure": "a guess, made by putting other elements into another crystal's structure, and relaxing or resizing it with learned potentials"}, "values": {"band_gap_eV": 2.79, "gap_type": "indirect", "valence_top_at": "near k = (0.28, 0, 1.28)", "conduction_bottom_at": "Γ", "least_direct_gap_eV": 3.01, "least_direct_gap_at": "Γ", "band_gap_with_spin_orbit_eV": 2.8, "least_direct_gap_with_spin_orbit_eV": 3.02}, "ground_state": {"method": "r²SCAN", "program": "dft", "energy_above_hull_meV_per_atom": 0, "band_gap_eV": 1.75, "band_gap_with_spin_orbit_eV": 1.76, "magnetic_order": "none"}, "run_times": {"this_property": ["HSE06 single point with band energies, 2 runs (18 atoms): 9 s (16 k-points, bands at 1 k-point) and 67 s (50 k-points, bands at 3 k-points) on 16 vCPUs (Intel Xeon).", "HSE06+SOC single point with band energies (18 atoms, 16 k-points, bands at 1 k-point): 1.9 min on 16 vCPUs (Intel Xeon).", "Together these used 50 vCPU-minutes."]}}